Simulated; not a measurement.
{"material": "Pm-3m NdZn(110) on F-43m InAs(110)", "family": "metals on semiconductors and insulators", "design": {"substrate": "InAs", "film": "NdZn", "fit": 1}, "method": "One abrupt interface between two stoichiometric slabs in vacuum, at 0 K, with the film strained to the substrate. Indices are on the axes of each space group's standard setting. Each crystal was relaxed beforehand in r²SCAN+rVV10 in VASP. The learned potential PET-MAD ranked its faces and endings, and with D3 chose the arrangement, and but for magnetic metals and some other magnets set the film's thinning and inner displacements and each slab's far face, which DFT holds as they are. r²SCAN+rVV10 in our DFT code (PAW, 480 eV, dipole correction) relaxed up to 6 Å on each side of the interface, and the same atoms of each slab alone, for up to three pairs of endings. The values are those of the pair with the highest work of separation less the cost of its two cuts, which is the potential's less what the bare slabs gain in DFT. Band edges are those of the unstrained bulk crystals in HSE06, plus any spin–orbit shift from r²SCAN in VASP, lined up by the atoms' potentials in each slab's middle, and followed to the interface along any field there.", "check_against_measurements": {"summary": "The barriers were compared with published measurements on 249 pairs, whatever face was measured and with a pair's two barriers related by its measured gap, and were 0.45 eV off for electrons and 0.53 for holes (root mean square), with the largest misses on wide gaps. Their differences between two substrates under one metal beat predicting none, though for electrons only narrowly without the gaps of over 5 eV, but those between two metals on one substrate didn't: they were 0.44 eV off against 0.38, though 70% of those measured at 0.2 eV or more had the right sign. The works were compared with those of 62 pairs, mostly from liquid drops on ceramics or glass and then raised by 28% (the median by which the solid metals' calculated surface energies exceed their liquids' measured surface tensions), and were 0.76 J/m² too high on average, most of all on nitrides, SiC and diamond, and their differences were worse than predicting none (1.04 against 0.54 J/m²). The dipole is unchecked. Where two metals' barriers were calculated to differ by 0.65 eV or more, the measured difference was typically a third of that, so a ranking of metals is the calculation's, and may not hold in real contacts. The 25 electron barriers that were calculated at 0.6 eV or less, with 1.5 eV or more for holes, were 0.5 eV too low on average. About a fifth of the library was added after this comparison: most of its magnets, ordered alloys and semimetals, every crystal of over 24 atoms, and those with Pr, Nd or a noble gas. Eleven electron barriers with those metals, seven of them Cr's, were then 0.77 eV off, or 0.43 without Cr on BN, which was 2.2 eV too low. Three more were stopped unfinished.", "properties": {"electron barrier": {"bar": "missed, with an error in a change of substrate of 0.63 eV, against a bar of 0.40 and 1.31 for predicting no change", "least_change_taken_as_resolved": "0.65 eV"}, "hole barrier": {"bar": "missed, with an error in a change of substrate of 0.80 eV, against a bar of 0.40 and 1.71 for predicting no change", "least_change_taken_as_resolved": "0.8 eV"}}, "failed": {"a barrier's change between two metals on one substrate": "an error of 0.44 eV, against a bar of 0.40 and 0.38 for predicting no change", "work of separation": "an error in a change of 1.04 J/m², against a bar of 0.45 and 0.54 for predicting no change"}}, "known_limit": "Against measurements of liquid metals on crystals with a gap, this method's works of separation did worse than predicting no change. They are those of ideal, clean faces, and can be many times the measured ones, above all on diamond, SiC and nitrides. Our DFT code often warns that a k-mesh, which is shifted off Γ, lacks the crystal's symmetry. For 107 bulk crystals with that warning, the HSE06 gaps were within 0.1 eV of VASP's. Its effect on the slabs is untested.", "warnings": ["The 4f electrons of Nd are held in the core, as for a trivalent atom, by pslibrary's PAW files with an added f projector that was set by agreement with VASP.", "Nothing tests how far the two crystals would react in time, or whether this interface could be grown. Other faces, endings or oxygen contents can give very different values."], "caution": "Some of these results are doubtful; see the notes after them.", "substrate": {"formula": "InAs", "space_group": "F-43m", "lattice_lengths_A": [6.088, 6.088, 6.088], "face": "(110)", "cells_in_the_ending": 1, "outer_planes_before_relaxing": "InAs, InAs at 2.2 Å", "on_the_relaxed_bare_face": "each element's outermost atom lies at a depth of 0.0 Å for As and 0.7 Å for In", "hse06_gap_eV": 0.29, "r2scan_rvv10_gap_without_spin_orbit_coupling_eV": 0.12, "spin_orbit_coupling_included": true, "bare_ionisation_energy_eV": 5.13, "bare_electron_affinity_eV": 4.84}, "film": {"formula": "NdZn", "space_group": "Pm-3m", "lattice_lengths_A": [3.652, 3.652, 3.652], "face": "(110)", "cells_in_the_ending": 1, "outer_planes_before_relaxing": "NdZn, NdZn at 2.6 Å", "on_the_relaxed_bare_face": "each element's outermost atom lies at a depth of 0.0 Å for Zn and 0.0 Å for Nd", "note": "The lattice lengths are the unstrained crystal's, and the bare levels the strained film's.", "bare_work_function_eV": 3.42}, "fit": "4 cells of NdZn(110) on 3 of InAs(110), with [001] along [1-1-2], in 78.6 Å² and 106 atoms; the film is strained by +2.1% and +2.1% in the plane and −2.0% along its normal", "values": {"electron_barrier_eV": -0.58, "hole_barrier_eV": 0.87, "work_of_separation_J_per_m2": 1.57, "shortest_distance_across_A": 2.73, "interface_dipole_eV": -0.84}, "standard_errors": {"electron_barrier_eV": 0.58, "hole_barrier_eV": 0.58, "interface_dipole_eV": 0.58}, "definitions": {"electron_barrier_eV": "The substrate's conduction edge less the Fermi level.", "hole_barrier_eV": "The Fermi level less the substrate's valence edge.", "work_of_separation_J_per_m2": "The energy to part the interface into two relaxed slabs, with the film still strained.", "shortest_distance_across_A": "The shortest distance between an atom of the substrate and one of the film.", "interface_dipole_eV": "How far joining raises the film's levels against the substrate's, from where a common vacuum level puts them.", "standard_errors": "Rough allowances for tied endings, a field in a slab, charge in r²SCAN's bands or a semimetal's gap on the k-mesh. They aren't statistical, and leave out the method's own error."}, "search": ["the learned potential PET-MAD, with D3's dispersion, relaxed 32 placings, and has a work of separation of 1.69 J/m² for this one", "InAs ends, before relaxing and in one cell of its face, in InAs, InAs at 2.2 Å", "NdZn ends, before relaxing and in one cell of its face, in NdZn, NdZn at 2.6 Å", "the potential has no spin, and was given La in place of Nd"], "other_endings": [], "bonding": "shortest distance across 2.73 Å (Zn–In, the film's atom first); contacts within 1.17 times their covalent radii and 0.7 Å of both atoms' shortest: Zn–In 5.1 per nm² at 2.73–2.97 Å, Zn–As 1.3 per nm² at 2.81 Å, Nd–As 8.9 per nm² at 2.86–3.49 Å, Nd–In 6.4 per nm² at 3.07–3.52 Å", "structure": {"cell_A": [[4.305, 6.088, 0.0], [-8.609, 6.088, 0.0], [0.0, 0.0, 48.0]], "symbols": "In As In As In As In As In As In As In As In As In As In As In As In As In As In As In As In As In As In As In As In As In As In As In As In As In As In As In As In As In As In As In As In As In As Nd Zn Nd Zn Nd Zn Nd Zn Nd Zn Nd Zn Nd Zn Nd Zn Nd Zn Nd Zn Nd Zn Nd Zn Nd Zn Nd Zn Nd Zn Nd Zn Nd Zn Nd Zn Nd Zn Nd Zn", "substrate_atoms": 66, "positions_from_the_learned_potential_A": [[-4.3, 6.52, 7.38], [-2.15, 7.81, 6.65], [-2.14, 9.12, 8.96], [-4.3, 10.64, 9.08], [-4.3, 6.11, 11.23], [-2.15, 7.64, 11.17], [-2.15, 9.13, 13.35], [-4.3, 10.65, 13.35], [-4.3, 6.09, 15.5], [-2.15, 7.61, 15.5], [-2.15, 9.13, 17.65], [-4.3, 4.57, 17.65], [-4.3, 6.09, 19.81], [-2.15, 7.61, 19.81], [-2.15, 9.13, 21.96], [-4.3, 10.65, 21.96], [-4.32, 6.03, 24.12], [-2.21, 7.61, 24.14], [-2.13, 8.95, 26.38], [-4.2, 10.73, 26.44], [-4.73, 5.97, 28.58], [-2.22, 7.25, 28.61], [0.0, 0.43, 7.38], [-6.45, 7.81, 6.65], [-6.45, 9.12, 8.96], [0.01, 4.55, 9.08], [0.0, 0.02, 11.23], [-6.45, 7.64, 11.17], [-6.46, 9.13, 13.35], [0.0, 4.57, 13.35], [-4.3, 12.18, 15.5], [-6.46, 7.61, 15.5], [2.15, 3.04, 17.65], [-4.3, 10.65, 17.65], [0.0, 0.0, 19.81], [-6.46, 7.61, 19.81], [2.15, 3.04, 21.96], [0.0, 4.57, 21.96], [-8.58, 6.07, 24.13], [-6.42, 7.58, 24.07], [2.22, 3.19, 26.04], [-0.03, 4.53, 26.05], [-0.02, 0.46, 28.42], [-6.4, 8.15, 28.39], [0.0, 6.52, 7.38], [-2.15, 1.72, 6.65], [-2.14, 3.03, 8.96], [-4.3, 4.55, 9.08], [0.0, 6.11, 11.23], [-2.15, 1.55, 11.17], [-2.15, 3.04, 13.35], [-4.3, 4.57, 13.35], [-0.0, 6.09, 15.5], [2.15, 7.61, 15.5], [-2.15, 3.04, 17.65], [-0.0, 4.57, 17.65], [0.0, 6.09, 19.81], [2.15, 7.61, 19.81], [-2.15, 3.04, 21.96], [-4.3, 4.57, 21.96], [-0.03, 6.17, 24.0], [2.16, 7.6, 24.13], [-2.24, 3.1, 26.2], [-4.42, 4.57, 26.34], [0.25, 5.63, 28.35], [1.86, 7.8, 28.47], [-0.05, 7.05, 41.35], [-1.12, 0.96, 41.16], [2.08, 5.53, 38.61], [-3.29, 2.5, 38.85], [-0.07, 7.06, 36.07], [-1.14, 0.98, 36.07], [2.56, 5.16, 33.43], [1.12, 8.19, 33.56], [-0.17, 7.43, 30.94], [3.0, 6.49, 30.82], [-4.35, 10.1, 41.35], [-5.43, 4.0, 41.16], [-2.22, 8.57, 38.61], [-7.6, 5.54, 38.85], [-4.37, 10.11, 36.07], [-5.45, 4.02, 36.07], [-2.29, 8.77, 33.34], [-7.21, 5.61, 33.58], [-3.9, 9.57, 29.54], [-5.19, 4.49, 30.98], [-2.2, 4.01, 41.35], [1.03, 4.0, 41.16], [-0.07, 2.49, 38.61], [-1.14, 5.54, 38.85], [-2.22, 4.02, 36.07], [1.01, 4.02, 36.07], [-0.18, 2.59, 33.36], [-0.74, 5.66, 33.37], [-2.04, 4.11, 30.21], [1.1, 4.49, 30.87], [-6.51, 7.05, 41.35], [-3.27, 7.05, 41.16], [-4.37, 5.53, 38.61], [-5.44, 8.58, 38.85], [-6.52, 7.06, 36.07], [-3.3, 7.06, 36.07], [-3.85, 5.18, 33.63], [-5.3, 8.17, 33.53], [-6.75, 7.14, 31.09], [-3.5, 6.83, 31.17]], "relaxed_positions_A": [[-4.3, 6.52, 7.38], [-2.15, 7.81, 6.65], [-2.14, 9.12, 8.96], [-4.3, 10.64, 9.08], [-4.3, 6.11, 11.23], [-2.15, 7.64, 11.17], [-2.15, 9.13, 13.35], [-4.3, 10.65, 13.35], [-4.3, 6.09, 15.5], [-2.15, 7.61, 15.5], [-2.15, 9.13, 17.65], [-4.3, 4.57, 17.65], [-4.3, 6.09, 19.81], [-2.15, 7.61, 19.81], [-2.15, 9.13, 21.96], [-4.3, 10.65, 21.96], [-4.31, 6.03, 24.13], [-2.21, 7.63, 24.14], [-2.15, 8.98, 26.41], [-4.2, 10.77, 26.42], [-4.64, 5.84, 28.62], [-2.22, 7.27, 28.56], [0.0, 0.43, 7.38], [-6.45, 7.81, 6.65], [-6.45, 9.12, 8.96], [0.01, 4.55, 9.08], [0.0, 0.02, 11.23], [-6.45, 7.64, 11.17], [-6.46, 9.13, 13.35], [0.0, 4.57, 13.35], [-4.3, 12.18, 15.5], [-6.46, 7.61, 15.5], [2.15, 3.04, 17.65], [-4.3, 10.65, 17.65], [0.0, 0.0, 19.81], [-6.46, 7.61, 19.81], [2.15, 3.04, 21.96], [0.0, 4.57, 21.96], [-8.56, 6.08, 24.14], [-6.41, 7.6, 24.08], [2.25, 3.18, 26.09], [-0.03, 4.47, 26.03], [0.04, 0.42, 28.48], [-6.32, 8.16, 28.45], [0.0, 6.52, 7.38], [-2.15, 1.72, 6.65], [-2.14, 3.03, 8.96], [-4.3, 4.55, 9.08], [0.0, 6.11, 11.23], [-2.15, 1.55, 11.17], [-2.15, 3.04, 13.35], [-4.3, 4.57, 13.35], [0.0, 6.09, 15.5], [2.15, 7.61, 15.5], [-2.15, 3.04, 17.65], [0.0, 4.57, 17.65], [0.0, 6.09, 19.81], [2.15, 7.61, 19.81], [-2.15, 3.04, 21.96], [-4.3, 4.57, 21.96], [-0.03, 6.16, 24.04], [2.16, 7.59, 24.11], [-2.26, 3.03, 26.26], [-4.4, 4.56, 26.3], [0.19, 5.54, 28.36], [1.92, 7.77, 28.53], [0.01, 7.04, 41.27], [-1.06, 0.95, 41.07], [2.14, 5.52, 38.53], [-3.23, 2.48, 38.77], [-0.01, 7.05, 35.98], [-1.09, 0.96, 35.98], [2.37, 5.29, 33.38], [1.07, 8.34, 33.46], [-0.14, 7.3, 30.85], [3.07, 6.58, 30.9], [-4.3, 10.08, 41.27], [-5.37, 3.99, 41.07], [-2.16, 8.56, 38.53], [-7.54, 5.52, 38.77], [-4.32, 10.09, 35.98], [-5.39, 4.01, 35.98], [-2.25, 8.74, 33.34], [-7.43, 5.59, 33.53], [-3.92, 9.55, 29.67], [-5.21, 4.31, 30.91], [-2.14, 3.99, 41.27], [1.09, 3.99, 41.07], [-0.01, 2.47, 38.53], [-1.08, 5.52, 38.77], [-2.16, 4.01, 35.98], [1.07, 4.01, 35.98], [-0.14, 2.55, 33.38], [-0.9, 5.67, 33.36], [-1.96, 3.9, 30.62], [1.23, 4.31, 30.8], [-6.45, 7.04, 41.27], [-3.22, 7.03, 41.07], [-4.32, 5.52, 38.53], [-5.39, 8.57, 38.77], [-6.47, 7.05, 35.98], [-3.24, 7.05, 35.98], [-4.05, 5.31, 33.51], [-5.35, 8.35, 33.49], [-6.64, 6.98, 31.03], [-3.34, 6.82, 31.1]], "largest_force_eV_per_A": 0.067}, "notes_on_the_results": {"warnings": ["r²SCAN all but closes InAs's gap, so its edges are less sure.", "The Fermi level has reached r²SCAN's own conduction band, whose carriers hold it back, so the barriers are less sure. The edges are read just behind the relaxed atoms.", "A negative barrier's size isn't reliable, since the edges were corrected after the charge had settled, and the k-mesh misses the band's extremum. It means that there is little or no barrier, and that the other is about the gap.", "The joined cell has rearranged, moving an atom of Nd in NdZn by 1.4 Å, and another search could end elsewhere."]}, "run_times": ["structure search with the learned potential PET-MAD and D3 (106 atoms): 174 s on 16 vCPUs (AMD EPYC).", "r²SCAN+rVV10 potentials and edges of a bulk crystal in our DFT code (2 atoms): 4 s on 16 vCPUs (AMD EPYC).", "HSE06 band edges of a bulk crystal in our DFT code (2 atoms): 6 s on 16 vCPUs (AMD EPYC).", "r²SCAN+rVV10 relaxation of a slab in our DFT code, 3 runs (40 to 106 atoms): 38 to 446 s each on 16 vCPUs (AMD EPYC).", "r²SCAN+rVV10 single point of a slab in our DFT code, 3 runs (40 to 106 atoms): 35 to 596 s each on 16 vCPUs (AMD EPYC, Intel Xeon)."]}